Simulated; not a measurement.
{"formula": "Na4MgSi2Te6", "space_group": "C2", "property": "Bader charges", "method": {"name": "r²SCAN+rVV10, with Bader's analysis of the density", "program": "our DFT code", "known_error": "In our tests on over 100 crystals, our DFT code's and VASP's mean charges of an element differed by 0.01 e in the median, and by about 0.3 e at most, in perchlorates, where our DFT code's match a calculation with all the electrons."}, "notes": ["A Bader charge is not an oxidation state: in a salt it's usually smaller, and in an alloy it also counts how the atoms share the space.", "Our own script averages the atoms' charges, and gives any maximum of the density on a bond between two like atoms of a non-metal or metalloid to those atoms.", "The values leave out spin–orbit coupling.", "The remaining notes are on the crystal's structure and ground state.", "The gap in r²SCAN+rVV10 is typically 20 to 30% too narrow, by our tests.", "With spin–orbit coupling a gap in r²SCAN+rVV10 is usually too narrow, so it needn't be nearer the real one than the gap without."], "values": {"mean_charges_e": {"Na": 0.85, "Mg": 1.64, "Si": 0.78, "Te": -1.1}, "mean_basin_volumes_Å3": {"Na": 10.3, "Mg": 7.0, "Si": 15.8, "Te": 49.5}}, "structure": {"cell": {"a": 8.123, "b": 12.818, "c": 7.574, "beta": 107.07}, "sites": [["Na", "2a", 0, 0, 0], ["Na", "2a", 0, 0.3063, 0], ["Na", "2a", 0, 0.6277, 0], ["Na", "2b", 0, 0.4625, 0.5], ["Mg", "2b", 0, 0.8172, 0.5], ["Si", "4c", 0.1506, 0.1431, 0.5545], ["Te", "4c", 0.2268, 0.975, 0.7343], ["Te", "4c", 0.2373, 0.654, 0.7206], ["Te", "4c", 0.2357, 0.7994, 0.2498]], "relaxed_in": "r²SCAN+rVV10", "starting_structure": "a guess, made by putting other elements into another crystal's structure, and relaxing or resizing it with learned potentials"}, "ground_state": {"method": "r²SCAN+rVV10", "program": "our DFT code", "energy_above_hull_meV_per_atom": 0, "magnetic_order": "none"}, "run_times": {"this_property": ["Our DFT code, r²SCAN+rVV10 single point with Bader charges (13 atoms, 5×5×5 k-mesh): 27 s on 16 vCPUs (Intel Xeon)."]}}